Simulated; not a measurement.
{"material": "amorphous Si₁₁Sb₉S₈₀", "family": "chalcogenide glasses", "design": {"Ge": 0, "As": 0, "Sb": 9, "Si": 11, "Ga": 0, "chalcogens": {"S": 100}}, "nominal_atomic_percent": {"Si": 11, "Sb": 9, "S": 80.0}, "method": "One small cell of this glass. Two learned potentials were used, both NEPs fitted to r²SCAN-D3. The second is the first, fitted further with 1,739 structures of Sb with S, Se or Te. The second quenched this cell from the melt, at the density of its own larger glasses. The first's quench, which is also among the runs, only gave the glass's own record its density. r²SCAN-D3 in the DFT code relaxed the atoms without spin, with the volume held, and HSE06 was run on the result. A gap lies between a cell's highest filled and lowest empty levels at Γ. The gap without tail states leaves about four orbitals per hundred atoms out of each band. The formation energy is from the elements' crystals, with no correction. The quench is many orders of magnitude faster than any real melt's, and the glass has no hydrogen or pores, so a deposited film may be denser or lighter. This composition may crystallise or unmix when it is really melted. The potentials' structures are approximate, which can leave the gaps a little too narrow, and the second's haven't been compared with measurements. No glass with Sb and without Ge was compared with measurements.", "check_against_measurements": "None of these values has been checked against measurements.", "atoms_in_the_cell": {"S": 64, "Sb": 8, "Si": 8}, "shows_crystalline_order": false, "formation_energy_ev_per_atom": -0.224, "r2scan_gap_ev": null, "r2scan_gap_without_tail_states_ev": 2.538, "hse06_gap_ev": null, "hse06_gap_without_tail_states_ev": 3.246, "relaxation": {"converged": true, "largest_force_left_ev_per_angstrom": 0.026}, "structure_from_the_learned_potential": {"cubic_cell_side_angstrom": 13.158, "positions_angstrom": {"S": [[12.981, 11.789, 3.184], [8.187, 5.799, 7.282], [11.626, 11.812, 13.054], [11.885, 9.256, 10.686], [8.323, 7.216, 4.333], [1.26, 6.202, 12.998], [11.066, 12.484, 9.618], [13.121, 7.276, 7.822], [5.396, 0.017, 10.323], [4.632, 3.397, 9.37], [7.835, 11.381, 9.187], [10.43, 4.335, 9.619], [12.489, 8.624, 4.77], [4.665, 8.554, 2.907], [3.346, 5.047, 6.882], [11.087, 5.313, 12.551], [5.022, 6.04, 0.785], [5.804, 10.613, 12.539], [4.72, 6.51, 2.802], [9.77, 10.822, 5.422], [2.958, 9.054, 0.176], [9.253, 5.795, 3.178], [9.781, 2.636, 5.049], [6.236, 4.356, 10.221], [0.77, 3.919, 3.012], [5.199, 0.505, 1.266], [12.985, 2.153, 3.239], [4.688, 11.069, 7.583], [3.198, 12.975, 3.713], [2.571, 4.885, 12.153], [9.723, 6.746, 0.04], [12.394, 5.317, 3.189], [12.67, 1.965, 11.347], [8.388, 1.712, 10.001], [1.619, 4.034, 6.435], [7.443, 0.414, 5.755], [5.096, 9.746, 10.784], [7.082, 6.2, 5.628], [12.134, 8.724, 1.51], [2.702, 8.566, 5.815], [3.878, 4.401, 0.515], [6.809, 9.144, 0.385], [11.8, 1.908, 1.59], [7.176, 2.777, 13.126], [5.095, 12.622, 3.066], [9.819, 10.573, 3.385], [6.449, 9.41, 2.409], [7.71, 7.144, 10.256], [8.424, 5.829, 1.276], [6.549, 2.943, 3.469], [8.341, 12.633, 12.396], [11.391, 5.892, 10.605], [5.807, 6.362, 10.222], [11.498, 4.015, 7.9], [3.019, 8.209, 9.039], [0.492, 1.148, 8.046], [1.62, 8.045, 12.173], [0.965, 12.086, 10.745], [2.277, 10.931, 0.692], [8.585, 0.639, 2.423], [8.169, 7.619, 8.316], [0.596, 10.539, 7.789], [11.012, 12.357, 5.923], [4.772, 3.639, 7.342]], "Sb": [[9.261, 1.728, 12.283], [2.078, 10.811, 3.178], [0.511, 7.429, 2.937], [9.533, 1.025, 6.865], [4.662, 8.598, 7.288], [11.727, 9.254, 8.203], [0.657, 3.518, 8.701], [0.112, 0.476, 0.148]], "Si": [[5.718, 11.292, 9.406], [12.133, 11.323, 11.065], [12.883, 0.452, 9.867], [1.544, 8.654, 7.606], [7.511, 13.021, 10.507], [11.855, 9.96, 3.21], [6.891, 1.733, 1.768], [8.095, 1.696, 4.206]]}}, "structure_relaxed_by_dft": {"cubic_cell_side_angstrom": 13.158, "positions_angstrom": {"S": [[0.017, 11.772, 3.568], [9.321, 6.374, 7.126], [11.401, 12.004, 0.144], [11.516, 9.565, 10.844], [7.956, 7.367, 4.33], [0.719, 6.83, 12.769], [11.335, 12.945, 9.882], [12.77, 7.448, 8.182], [5.148, 12.794, 9.993], [4.971, 3.524, 9.144], [7.769, 11.136, 9.104], [10.654, 3.769, 9.616], [12.154, 8.65, 4.911], [5.057, 8.607, 2.488], [3.53, 4.75, 6.405], [10.874, 4.945, 12.705], [5.012, 5.776, 0.646], [5.932, 10.414, 12.264], [5.076, 6.556, 2.554], [9.742, 11.106, 5.43], [2.959, 9.068, 0.239], [9.434, 6.7, 3.116], [9.62, 2.911, 4.649], [6.707, 4.463, 9.547], [0.518, 4.14, 2.441], [4.938, 0.309, 1.261], [0.029, 2.392, 3.348], [4.671, 10.436, 7.403], [3.323, 12.619, 4.034], [2.078, 5.41, 12.099], [8.969, 5.966, 13.092], [12.067, 5.372, 3.008], [13.04, 2.104, 11.937], [8.06, 1.554, 9.796], [1.622, 3.966, 6.373], [7.41, 0.644, 5.758], [4.966, 9.437, 10.728], [7.75, 6.001, 5.867], [12.316, 8.917, 1.621], [2.395, 8.153, 5.91], [3.238, 4.725, 0.476], [7.217, 8.988, 13.106], [11.696, 1.584, 2.169], [6.745, 2.766, 12.963], [5.093, 12.393, 3.05], [9.912, 10.937, 3.368], [6.943, 9.287, 1.935], [8.075, 7.235, 10.11], [8.545, 5.306, 1.768], [6.21, 2.94, 3.362], [8.065, 12.552, 12.283], [11.347, 5.421, 10.846], [6.19, 6.515, 9.93], [11.758, 4.093, 7.947], [2.929, 7.587, 9.093], [1.074, 1.335, 8.631], [1.453, 8.599, 12.069], [0.99, 12.078, 11.204], [2.582, 10.987, 0.874], [8.282, 0.693, 2.265], [8.724, 7.974, 8.278], [0.958, 10.496, 8.067], [10.923, 12.614, 6.125], [4.811, 3.303, 7.069]], "Sb": [[8.865, 1.692, 12.148], [2.129, 10.58, 3.258], [0.298, 7.38, 3.201], [9.511, 1.485, 6.67], [4.47, 7.937, 7.233], [11.797, 9.73, 8.344], [0.96, 3.796, 8.748], [0.095, 0.396, 0.665]], "Si": [[5.639, 10.855, 9.225], [12.051, 11.529, 11.336], [0.078, 0.693, 10.383], [1.442, 8.44, 7.816], [7.265, 12.822, 10.336], [11.878, 10.071, 3.354], [6.514, 1.714, 1.622], [7.904, 1.829, 4.053]]}}, "notes_on_the_results": {"why_null": "Values of r2scan_gap_ev and hse06_gap_ev that aren't known to be sound are left out."}, "run_times": ["the first learned potential's quench at 0.5 K/ps in LAMMPS, 4 melts to a run, 4 runs (400 atoms): 7,112 to 7,211 s each on 4 vCPUs (AMD EPYC).", "the second learned potential's quench at 0.5 K/ps in LAMMPS, 16 melts to a run: 6,176 s on 16 vCPUs (AMD EPYC).", "the second learned potential's quench of small cells in LAMMPS, 6 cells to a run: 150 s on 8 vCPUs (AMD EPYC).", "r²SCAN-D3 relaxation of the atoms in the DFT code, 6 cells to a run: 359 s on 16 vCPUs (Intel Xeon).", "HSE06 single point, 6 cells to a run: 82 s on 16 vCPUs (AMD EPYC).", "r²SCAN-D3 single point, 6 cells to a run: 29 s on 16 vCPUs (AMD EPYC)."]}